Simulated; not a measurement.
{"formula": "ZnAu2O4", "space_group": "I4_1/amd", "property": "infrared spectrum", "method": {"name": "r²SCAN, from the harmonic vibrations at Γ and the Born charges", "program": "dft", "known_error": "In our tests of r²SCAN on 200 measured infrared and Raman lines of 41 crystals, half of the frequencies were within 1.6% and nine in ten within 7%, soft ones worst, but no intensity was compared with a measurement."}, "notes": ["By symmetry, the optical modes are 2A1g + 3B1g + B2g + 4Eg, seen in Raman spectra alone; 4A2u + 6Eu, seen in infrared spectra alone; and 2A1u + A2g + 2B1u + 4B2u, seen in neither.", "Only a few kinds of bond are examined in naming a mode's motion, so it may also stretch others.", "The lines are at their harmonic, transverse frequencies. Stability away from Γ wasn't calculated. Intensities are areas, averaged over directions and for a mole of the formula as it's written. A relative one has the largest as 100, and is null where symmetry forbids the line. Brackets give the direction of the field that is absorbed. Only the main shares of the kinetic energy are given.", "The values leave out spin–orbit coupling.", "The remaining notes are on the crystal's structure and ground state.", "The gap of an oxide of Zn, Cd, In or tetravalent Sn in r²SCAN is often half the real one."], "structure": {"origin_choice": 2, "cell": {"a": 5.85, "c": 11.588}, "sites": [["Zn", "4a", 0, 0.75, 0.125], ["Au", "8d", 0, 0, 0.5], ["O", "16h", 0, 0.0238, 0.221]], "relaxed_in": "r²SCAN", "starting_structure": "a guess, made by putting other elements into another crystal's structure, and relaxing or resizing it with learned potentials"}, "values": {"infrared_active_lines": 10, "strongest_line_cm-1": 575, "its_intensity_km_per_mol": 2221, "total_intensity_km_per_mol": 3257, "highest_polar_longitudinal_frequency_cm-1": 702, "lines": [{"frequency_cm-1": 55, "symmetry": "Eu (⊥ c)", "relative_intensity": 0, "raman_active": false, "kinetic_energy": "Au 81%"}, {"frequency_cm-1": 95, "symmetry": "B2u", "relative_intensity": null, "raman_active": false, "kinetic_energy": "Au 94%"}, {"frequency_cm-1": 106, "symmetry": "Eu (⊥ c)", "relative_intensity": 0, "raman_active": false, "kinetic_energy": "Au 98%"}, {"frequency_cm-1": 109, "symmetry": "Eg", "relative_intensity": null, "raman_active": true, "kinetic_energy": "O 78%, Zn 22%"}, {"frequency_cm-1": 118, "symmetry": "B1g", "relative_intensity": null, "raman_active": true, "kinetic_energy": "Zn 54%, O 46%"}, {"frequency_cm-1": 151, "symmetry": "B1u", "relative_intensity": null, "raman_active": false, "kinetic_energy": "Au 93%"}, {"frequency_cm-1": 157, "symmetry": "A2u (∥ c)", "relative_intensity": 1, "raman_active": false, "kinetic_energy": "Zn 72%, Au 26%"}, {"frequency_cm-1": 157, "symmetry": "A1u", "relative_intensity": null, "raman_active": false, "kinetic_energy": "Au 94%"}, {"frequency_cm-1": 161, "symmetry": "A1g", "relative_intensity": null, "raman_active": true, "kinetic_energy": "O 100%"}, {"frequency_cm-1": 188, "symmetry": "Eu (⊥ c)", "relative_intensity": 6, "raman_active": false, "kinetic_energy": "Zn 64%, O 22%"}, {"frequency_cm-1": 196, "symmetry": "Eg", "relative_intensity": null, "raman_active": true, "kinetic_energy": "Zn 75%, O 25%"}, {"frequency_cm-1": 238, "symmetry": "B1g", "relative_intensity": null, "raman_active": true, "kinetic_energy": "O 56%, Zn 44%"}, {"frequency_cm-1": 263, "symmetry": "B2u", "relative_intensity": null, "raman_active": false, "kinetic_energy": "Au 96%"}, {"frequency_cm-1": 272, "symmetry": "A2u (∥ c)", "relative_intensity": 0, "raman_active": false, "kinetic_energy": "Au 70%, O 26%"}, {"frequency_cm-1": 284, "symmetry": "A2u (∥ c)", "relative_intensity": 5, "raman_active": false, "kinetic_energy": "O 66%, Au 24%"}, {"frequency_cm-1": 298, "symmetry": "Eu (⊥ c)", "relative_intensity": 0, "raman_active": false, "kinetic_energy": "O 76%"}, {"frequency_cm-1": 302, "symmetry": "B2u", "relative_intensity": null, "raman_active": false, "kinetic_energy": "O 95%"}, {"frequency_cm-1": 534, "symmetry": "B1u", "relative_intensity": null, "raman_active": false, "kinetic_energy": "O 93%", "motion": "stretches Au–O"}, {"frequency_cm-1": 535, "symmetry": "A2g", "relative_intensity": null, "raman_active": false, "kinetic_energy": "O 100%", "motion": "stretches Au–O"}, {"frequency_cm-1": 543, "symmetry": "B2g", "relative_intensity": null, "raman_active": true, "kinetic_energy": "O 100%", "motion": "stretches Au–O"}, {"frequency_cm-1": 556, "symmetry": "A1u", "relative_intensity": null, "raman_active": false, "kinetic_energy": "O 94%", "motion": "stretches Au–O"}, {"frequency_cm-1": 575, "symmetry": "Eu (⊥ c)", "relative_intensity": 100, "raman_active": false, "kinetic_energy": "O 87%", "motion": "stretches Au–O"}, {"frequency_cm-1": 577, "symmetry": "Eg", "relative_intensity": null, "raman_active": true, "kinetic_energy": "O 99%", "motion": "stretches Au–O"}, {"frequency_cm-1": 609, "symmetry": "Eg", "relative_intensity": null, "raman_active": true, "kinetic_energy": "O 98%", "motion": "stretches Au–O and Zn–O"}, {"frequency_cm-1": 658, "symmetry": "B1g", "relative_intensity": null, "raman_active": true, "kinetic_energy": "O 97%", "motion": "stretches Zn–O and Au–O"}, {"frequency_cm-1": 659, "symmetry": "A2u (∥ c)", "relative_intensity": 9, "raman_active": false, "kinetic_energy": "O 95%", "motion": "stretches Au–O and Zn–O"}, {"frequency_cm-1": 666, "symmetry": "Eu (⊥ c)", "relative_intensity": 25, "raman_active": false, "kinetic_energy": "O 91%", "motion": "stretches Au–O and Zn–O"}, {"frequency_cm-1": 678, "symmetry": "A1g", "relative_intensity": null, "raman_active": true, "kinetic_energy": "O 100%", "motion": "stretches Au–O and Zn–O"}, {"frequency_cm-1": 708, "symmetry": "B2u", "relative_intensity": null, "raman_active": false, "kinetic_energy": "O 96%", "motion": "stretches Au–O and Zn–O"}]}, "ground_state": {"method": "r²SCAN", "program": "dft", "energy_above_hull_meV_per_atom": 91, "magnetic_order": "none"}, "notes_on_the_results": {"notes": ["The Born charges, as means over directions and each element's atoms, are 2.56 for Zn, 2.23 for Au and −1.75 for O. A line's dipole needn't follow from the mean Born charges, since their principal values run from 0.44 to 4.51 for Au and from −2.50 to −0.62 for O.", "The remaining notes are on the crystal's structure and ground state.", "The crystal lies 91 meV per atom above another structure of this formula, one from our own calculations in space group C2/m."]}, "run_times": {"this_property": ["r²SCAN DFPT Γ-point phonons, permittivity and Born charges with their ground state (14 atoms, 75 k-points, further k-points of its own for the field's response): 35 s on 16 vCPUs (Intel Xeon)."]}}